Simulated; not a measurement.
{"material": "Pnma Ni₂Si(001) on Ia-3 In₂O₃(110)", "family": "metals on semiconductors and insulators", "design": {"substrate": "In2O3", "film": "Ni2Si", "fit": 1}, "method": "One abrupt interface between two stoichiometric slabs in vacuum, at 0 K, with the film strained to the substrate. Indices are on the axes of each space group's standard setting. Each crystal was relaxed beforehand in r²SCAN+rVV10 in VASP. The learned potential PET-MAD ranked its faces and endings, and with D3 chose the arrangement, and but for magnetic metals and some other magnets set the film's thinning and inner displacements and each slab's far face, which DFT holds as they are. r²SCAN+rVV10 in our DFT code (PAW, 480 eV, dipole correction) relaxed up to 6 Å on each side of the interface, and the same atoms of each slab alone, for up to three pairs of endings. The values are those of the pair with the highest work of separation less the cost of its two cuts, which is the potential's less what the bare slabs gain in DFT. Band edges are those of the unstrained bulk crystals in HSE06, plus any spin–orbit shift from r²SCAN in VASP, lined up by the atoms' potentials in each slab's middle, and followed to the interface along any field there.", "check_against_measurements": {"summary": "The barriers were compared with published measurements on 249 pairs, whatever face was measured and with a pair's two barriers related by its measured gap, and were 0.45 eV off for electrons and 0.53 for holes (root mean square), with the largest misses on wide gaps. Their differences between two substrates under one metal beat predicting none, though for electrons only narrowly without the gaps of over 5 eV, but those between two metals on one substrate didn't: they were 0.44 eV off against 0.38, though 70% of those measured at 0.2 eV or more had the right sign. The works were compared with those of 62 pairs, mostly from liquid drops on ceramics or glass and then raised by 28% (the median by which the solid metals' calculated surface energies exceed their liquids' measured surface tensions), and were 0.76 J/m² too high on average, most of all on nitrides, SiC and diamond, and their differences were worse than predicting none (1.04 against 0.54 J/m²). The dipole is unchecked. Where two metals' barriers were calculated to differ by 0.65 eV or more, the measured difference was typically a third of that, so a ranking of metals is the calculation's, and may not hold in real contacts. The 25 electron barriers that were calculated at 0.6 eV or less, with 1.5 eV or more for holes, were 0.5 eV too low on average. About a fifth of the library was added after this comparison: most of its magnets, ordered alloys and semimetals, every crystal of over 24 atoms, and those with Pr, Nd or a noble gas. Eleven electron barriers with those metals, seven of them Cr's, were then 0.77 eV off, or 0.43 without Cr on BN, which was 2.2 eV too low. Three more were stopped unfinished.", "properties": {"electron barrier": {"bar": "missed, with an error in a change of substrate of 0.63 eV, against a bar of 0.40 and 1.31 for predicting no change", "least_change_taken_as_resolved": "0.65 eV"}, "hole barrier": {"bar": "missed, with an error in a change of substrate of 0.80 eV, against a bar of 0.40 and 1.71 for predicting no change", "least_change_taken_as_resolved": "0.8 eV"}}, "failed": {"a barrier's change between two metals on one substrate": "an error of 0.44 eV, against a bar of 0.40 and 0.38 for predicting no change", "work of separation": "an error in a change of 1.04 J/m², against a bar of 0.45 and 0.54 for predicting no change"}}, "known_limit": "Against measurements of liquid metals on crystals with a gap, this method's works of separation did worse than predicting no change. They are those of ideal, clean faces, and can be many times the measured ones, above all on diamond, SiC and nitrides.", "warnings": ["Only those faces of In₂O₃ that have small cells were tried, so it may have one of lower energy.", "Nothing tests how far the two crystals would react in time, or whether this interface could be grown. Other faces, endings or oxygen contents can give very different values."], "caution": "Some of these results are doubtful; see the notes after them.", "substrate": {"formula": "In2O3", "space_group": "Ia-3", "lattice_lengths_A": [10.15, 10.15, 10.15], "face": "(110)", "cells_in_the_ending": 1, "outer_planes_before_relaxing": "InO₃, In₃O₂ at 0.4 Å, O at 0.6 Å, In₃O₃ at 2.0 Å", "on_the_relaxed_bare_face": "each element's outermost atom lies at a depth of 0.0 Å for O and 0.3 Å for In", "hse06_gap_eV": 2.6, "r2scan_rvv10_gap_without_spin_orbit_coupling_eV": 1.61, "spin_orbit_coupling_included": true, "bare_ionisation_energy_eV": 7.15, "bare_electron_affinity_eV": 4.54}, "film": {"formula": "Ni2Si", "space_group": "Pnma", "lattice_lengths_A": [4.913, 3.698, 6.996], "face": "(001)", "cells_in_the_ending": 1, "outer_planes_before_relaxing": "Si, Ni at 0.4 Å, Ni at 1.2 Å, Si at 1.6 Å", "on_the_relaxed_bare_face": "each element's outermost atom lies at a depth of 0.0 Å for Si and 0.4 Å for Ni", "note": "The lattice lengths are the unstrained crystal's, and the bare levels the strained film's.", "bare_work_function_eV": 5.03}, "fit": "4 cells of Ni₂Si(001) on 1 of In₂O₃(110), with [1-20] along [1-1-1], in 72.9 Å² and 216 atoms; the film is strained by +3.3% and −3.0% in the plane and +0.4% along its normal", "values": {"electron_barrier_eV": -0.66, "hole_barrier_eV": 3.26, "work_of_separation_J_per_m2": 2.93, "shortest_distance_across_A": 1.66, "interface_dipole_eV": 1.14}, "standard_errors": {"electron_barrier_eV": 0.66, "hole_barrier_eV": 0.66, "interface_dipole_eV": 0.66}, "definitions": {"electron_barrier_eV": "The substrate's conduction edge less the Fermi level.", "hole_barrier_eV": "The Fermi level less the substrate's valence edge.", "work_of_separation_J_per_m2": "The energy to part the interface into two relaxed slabs, with the film still strained.", "shortest_distance_across_A": "The shortest distance between an atom of the substrate and one of the film.", "interface_dipole_eV": "How far joining raises the film's levels against the substrate's, from where a common vacuum level puts them.", "standard_errors": "Rough allowances for tied endings, a field in a slab, charge in r²SCAN's bands or a semimetal's gap on the k-mesh. They aren't statistical, and leave out the method's own error."}, "search": ["the learned potential PET-MAD, with D3's dispersion, relaxed 120 placings of 6 pairs of endings, and has a work of separation of 3.07 J/m² for this one", "In₂O₃ ends, before relaxing and in one cell of its face, in InO₃, In₃O₂ at 0.4 Å, O at 0.6 Å, In₃O₃ at 2.0 Å", "Ni₂Si ends, before relaxing and in one cell of its face, in Si, Ni at 0.4 Å, Ni at 1.2 Å, Si at 1.6 Å"], "other_endings": ["in the same DFT with Ni₂Si ending in Ni, Si at 0.4 Å, Ni at 1.0 Å, Ni at 1.6 Å, which ranks 0.18 J/m² behind: electron barrier −0.29 eV, hole barrier 2.89 eV, dipole +0.25 eV and work of separation 2.72 J/m², with a bare work function of 4.50 eV for Ni₂Si and Si–O nearest across (its joined cell's furthest atom, of O, moved 0.62 Å; less sure, for charge in r²SCAN's own bands and a negative barrier)", "in the same DFT with In₂O₃ ending in In₃O₃, InO₃ at 0.4 Å, InO₃ at 1.8 Å, In₃O₂ at 2.1 Å, which ranks 0.22 J/m² behind: electron barrier −0.71 eV, hole barrier 3.31 eV, dipole +1.23 eV and work of separation 2.72 J/m², with a bare ionisation energy of 7.11 eV for In₂O₃ and Si–O nearest across (its joined cell's furthest atom, of O, moved 0.63 Å; less sure, for charge in r²SCAN's own bands and a negative barrier)"], "bonding": "shortest distance across 1.66 Å (Si–O, the film's atom first); contacts within 1.17 times their covalent radii and 0.7 Å of both atoms' shortest: Si–O 8.2 per nm² at 1.66–1.79 Å, Ni–O 2.7 per nm² at 2.06–2.17 Å, Ni–In 15.1 per nm² at 2.49–2.95 Å", "structure": {"cell_A": [[8.79, 0.0, 0.0], [-2.93, 8.288, 0.0], [0.0, 0.0, 48.0]], "symbols": "In O O O In In O O O In O O In O In In O In O O In O O O In In O O O In O O In O In In O In O O In O O O In In O O O In O O In O In In O In O O In O O O In In O O O In O O In O In In O In O O In O O O In In O O O In O O In O In In O In O O In O O O In In O O O In O O In O In In O In O O Ni Ni Si Ni Ni Si Ni Ni Si Ni Ni Si Ni Ni Si Ni Ni Si Ni Ni Si Ni Ni Si Ni Ni Si Ni Ni Si Ni Ni Si Ni Ni Si Ni Ni Si Ni Ni Si Ni Ni Si Ni Ni Si Ni Ni Si Ni Ni Si Ni Ni Si Ni Ni Si Ni Ni Si Ni Ni Si Ni Ni Si Ni Ni Si Ni Ni Si Ni Ni Si Ni Ni Si Ni Ni Si Ni Ni Si Ni Ni Si Ni Ni Si Ni Ni Si", "substrate_atoms": 120, "positions_from_the_learned_potential_A": [[4.8, 3.09, 6.99], [0.32, 7.02, 6.77], [0.9, 1.31, 6.78], [5.42, 1.06, 6.88], [7.55, 1.3, 7.08], [1.69, 5.52, 7.04], [5.0, 7.52, 7.07], [6.85, 3.38, 7.02], [3.66, 4.84, 6.95], [-1.68, 7.5, 7.22], [0.86, 4.15, 8.36], [3.6, 2.32, 8.51], [4.21, 0.16, 8.39], [6.55, 5.87, 8.65], [1.47, 2.08, 8.69], [4.42, 6.23, 8.63], [2.29, 6.6, 8.79], [-1.25, 4.02, 8.94], [-0.66, 1.9, 9.08], [2.13, 0.01, 9.05], [1.68, 5.04, 10.28], [5.02, 7.53, 10.34], [5.0, 0.76, 10.33], [3.89, 4.95, 10.35], [4.2, 2.84, 10.54], [-1.66, 6.98, 10.5], [6.28, 3.26, 10.61], [1.97, 2.92, 10.67], [-0.42, 5.16, 10.66], [7.11, 1.17, 10.77], [-0.69, 8.17, 11.97], [1.97, 6.18, 12.03], [4.2, 6.35, 12.05], [-0.43, 2.22, 12.23], [-1.47, 4.14, 12.29], [4.4, 0.0, 12.29], [6.29, 6.06, 12.36], [1.66, 1.93, 12.53], [3.89, 2.11, 12.55], [6.55, 0.11, 12.62], [-1.27, 7.11, 13.85], [6.29, 3.13, 13.92], [3.89, 5.39, 13.93], [-0.43, 5.05, 13.99], [1.66, 5.46, 14.09], [7.52, 1.31, 14.09], [1.97, 3.35, 14.19], [0.85, 7.53, 14.25], [0.85, 0.76, 14.25], [4.2, 3.25, 14.33], [3.78, 8.29, 15.56], [-2.24, 6.44, 15.62], [7.13, 4.28, 15.64], [3.62, 1.74, 15.82], [4.4, 6.22, 15.88], [1.47, 2.07, 15.88], [-0.69, 2.41, 15.94], [1.66, 8.15, 16.12], [2.24, 5.99, 16.14], [5.01, 4.15, 16.2], [7.52, 0.9, 17.43], [2.08, 3.39, 17.51], [-0.85, 4.9, 17.52], [0.96, 0.79, 17.58], [-1.66, 6.97, 17.67], [4.2, 2.83, 17.67], [0.43, 7.38, 17.77], [4.9, 7.04, 17.83], [5.43, 1.02, 17.84], [1.27, 5.32, 17.92], [5.17, 4.03, 19.15], [7.83, 2.04, 19.21], [1.27, 2.21, 19.23], [2.5, 6.37, 19.41], [4.4, 0.0, 19.47], [-1.47, 4.14, 19.47], [3.36, 1.92, 19.53], [4.59, 6.08, 19.71], [-1.97, 6.25, 19.73], [0.69, 4.26, 19.79], [4.59, 2.97, 21.02], [0.43, 7.27, 21.1], [0.96, 1.24, 21.1], [5.43, 0.9, 21.16], [7.52, 1.31, 21.26], [1.66, 5.46, 21.26], [4.9, 7.49, 21.36], [6.71, 3.39, 21.42], [3.78, 4.9, 21.43], [-1.66, 7.39, 21.5], [0.83, 4.15, 22.76], [3.64, 2.28, 22.81], [4.18, 0.13, 22.79], [6.54, 5.91, 23.04], [1.47, 2.07, 23.02], [4.4, 6.21, 23.04], [2.25, 6.58, 23.14], [-1.28, 4.02, 23.28], [8.12, 1.81, 23.3], [2.08, 0.02, 23.4], [1.63, 5.06, 24.56], [4.97, 7.4, 24.84], [4.93, 0.74, 24.82], [3.86, 4.95, 24.74], [4.25, 2.89, 24.78], [-1.66, 7.04, 24.86], [6.36, 3.22, 24.95], [2.0, 2.93, 24.96], [-0.48, 5.22, 25.04], [7.04, 1.05, 24.9], [2.18, 0.19, 26.33], [1.92, 6.2, 26.36], [4.26, 6.12, 26.54], [-0.56, 1.81, 26.46], [-1.3, 4.07, 26.68], [4.36, 0.1, 26.79], [-2.15, 6.65, 27.05], [1.56, 2.35, 26.89], [4.17, 2.49, 26.93], [6.63, 0.11, 27.15], [5.57, 7.9, 41.23], [4.08, 5.8, 40.68], [6.32, 5.86, 40.45], [4.68, 3.55, 39.87], [5.18, 7.36, 38.96], [3.55, 5.05, 38.61], [5.79, 5.11, 38.01], [4.33, 3.04, 37.35], [5.02, 7.13, 36.74], [3.71, 5.27, 36.36], [6.11, 5.57, 35.51], [4.81, 3.72, 35.12], [5.51, 7.81, 34.52], [4.04, 5.74, 33.85], [6.25, 5.76, 33.24], [4.69, 3.54, 32.84], [5.16, 7.32, 32.02], [3.54, 5.04, 31.55], [5.79, 5.04, 30.95], [4.38, 2.98, 30.41], [4.84, 6.84, 29.84], [3.52, 5.02, 29.14], [5.89, 5.32, 28.38], [4.8, 3.34, 28.23], [-0.29, 5.83, 41.23], [7.01, 3.73, 40.68], [0.46, 3.79, 40.45], [7.61, 1.48, 39.87], [-0.68, 5.28, 38.96], [6.48, 2.98, 38.61], [-0.07, 3.04, 38.01], [7.26, 0.97, 37.35], [-0.84, 5.06, 36.74], [6.64, 3.2, 36.36], [0.25, 3.5, 35.51], [7.74, 1.64, 35.12], [-0.35, 5.74, 34.52], [6.97, 3.67, 33.85], [0.39, 3.69, 33.24], [7.62, 1.46, 32.84], [-0.74, 5.21, 32.01], [6.54, 2.96, 31.53], [-0.04, 3.02, 30.93], [7.29, 0.83, 30.28], [-0.9, 5.18, 29.73], [6.83, 3.07, 29.15], [0.48, 3.87, 28.54], [7.61, 1.23, 27.96], [5.57, 1.69, 41.23], [1.15, 7.87, 40.68], [3.39, 7.93, 40.45], [1.75, 5.62, 39.87], [5.18, 1.14, 38.96], [0.62, 7.12, 38.61], [2.86, 7.18, 38.01], [1.4, 5.12, 37.35], [5.02, 0.92, 36.74], [0.78, 7.34, 36.36], [3.18, 7.64, 35.51], [1.88, 5.79, 35.12], [5.51, 1.6, 34.52], [1.11, 7.81, 33.85], [3.38, 7.9, 33.3], [1.7, 5.55, 32.89], [5.21, 1.17, 32.08], [0.53, 7.07, 31.58], [2.78, 7.16, 31.2], [1.37, 5.19, 30.44], [4.99, 0.8, 29.91], [0.51, 7.27, 29.18], [2.98, 7.42, 28.8], [1.6, 5.68, 27.99], [2.64, 3.76, 41.23], [1.15, 1.65, 40.68], [3.39, 1.72, 40.45], [-1.18, 7.69, 39.87], [2.25, 3.21, 38.96], [0.62, 0.91, 38.61], [2.86, 0.97, 38.01], [-1.53, 7.19, 37.35], [2.09, 2.99, 36.74], [0.78, 1.13, 36.36], [3.18, 1.43, 35.51], [-1.05, 7.86, 35.12], [2.58, 3.67, 34.52], [1.11, 1.6, 33.85], [3.37, 1.68, 33.28], [-1.24, 7.62, 32.86], [2.24, 3.19, 32.07], [0.6, 0.9, 31.56], [2.83, 0.91, 31.13], [-1.74, 7.22, 30.26], [2.15, 3.07, 29.84], [0.76, 1.2, 29.18], [3.21, 1.41, 28.78], [-1.3, 7.83, 27.88]], "relaxed_positions_A": [[4.8, 3.09, 6.99], [0.32, 7.02, 6.77], [0.9, 1.31, 6.78], [5.42, 1.06, 6.88], [7.55, 1.3, 7.08], [1.69, 5.52, 7.04], [5.0, 7.52, 7.07], [6.85, 3.38, 7.02], [3.66, 4.84, 6.95], [-1.68, 7.5, 7.22], [0.86, 4.15, 8.36], [3.6, 2.32, 8.51], [4.21, 0.16, 8.39], [6.55, 5.87, 8.65], [1.47, 2.08, 8.69], [4.42, 6.23, 8.63], [2.29, 6.6, 8.79], [-1.25, 4.02, 8.94], [-0.66, 1.9, 9.08], [2.13, 0.01, 9.05], [1.68, 5.04, 10.28], [5.02, 7.53, 10.34], [5.0, 0.76, 10.33], [3.89, 4.95, 10.35], [4.2, 2.84, 10.54], [-1.66, 6.98, 10.5], [6.28, 3.26, 10.61], [1.97, 2.92, 10.67], [-0.42, 5.16, 10.66], [7.11, 1.17, 10.77], [-0.69, 8.17, 11.97], [1.97, 6.18, 12.03], [4.2, 6.35, 12.05], [-0.43, 2.22, 12.23], [-1.47, 4.14, 12.29], [4.4, 0.0, 12.29], [6.29, 6.06, 12.36], [1.66, 1.93, 12.53], [3.89, 2.11, 12.55], [6.55, 0.11, 12.62], [-1.27, 7.11, 13.85], [6.29, 3.13, 13.92], [3.89, 5.39, 13.93], [-0.43, 5.05, 13.99], [1.66, 5.46, 14.09], [7.52, 1.31, 14.09], [1.97, 3.35, 14.19], [0.85, 7.53, 14.25], [0.85, 0.76, 14.25], [4.2, 3.25, 14.33], [3.78, 8.29, 15.56], [-2.24, 6.44, 15.62], [7.13, 4.28, 15.64], [3.62, 1.74, 15.82], [4.4, 6.22, 15.88], [1.47, 2.07, 15.88], [-0.69, 2.41, 15.94], [1.66, 8.15, 16.12], [2.24, 5.99, 16.14], [5.01, 4.15, 16.2], [7.52, 0.9, 17.43], [2.08, 3.39, 17.51], [-0.85, 4.9, 17.52], [0.96, 0.79, 17.58], [-1.66, 6.97, 17.67], [4.2, 2.83, 17.67], [0.43, 7.38, 17.77], [4.9, 7.04, 17.83], [5.43, 1.02, 17.84], [1.27, 5.32, 17.92], [5.17, 4.03, 19.15], [7.83, 2.04, 19.21], [1.27, 2.21, 19.23], [2.5, 6.37, 19.41], [4.4, 0.0, 19.47], [-1.47, 4.14, 19.47], [3.36, 1.92, 19.53], [4.59, 6.08, 19.71], [-1.97, 6.25, 19.73], [0.69, 4.26, 19.79], [4.59, 2.97, 21.02], [0.43, 7.27, 21.1], [0.96, 1.24, 21.1], [5.43, 0.9, 21.16], [7.52, 1.31, 21.26], [1.66, 5.46, 21.26], [4.9, 7.49, 21.36], [6.71, 3.39, 21.42], [3.78, 4.9, 21.43], [-1.66, 7.39, 21.5], [0.83, 4.15, 22.75], [3.64, 2.28, 22.8], [4.19, 0.14, 22.81], [6.55, 5.92, 23.03], [1.47, 2.08, 23.03], [4.4, 6.22, 23.06], [2.25, 6.58, 23.14], [-1.28, 4.03, 23.28], [8.11, 1.82, 23.3], [2.08, 0.02, 23.39], [1.65, 5.07, 24.57], [4.98, 7.41, 24.84], [4.92, 0.74, 24.82], [3.86, 4.96, 24.75], [4.26, 2.9, 24.76], [-1.65, 7.06, 24.87], [6.37, 3.24, 24.94], [2.02, 2.93, 24.96], [-0.46, 5.24, 25.03], [7.04, 1.07, 24.92], [2.16, 0.21, 26.34], [1.93, 6.22, 26.38], [4.27, 6.17, 26.56], [-0.56, 1.84, 26.48], [-1.28, 4.1, 26.68], [4.35, 0.13, 26.82], [-2.14, 6.64, 27.05], [1.58, 2.34, 26.9], [4.2, 2.5, 26.9], [6.61, 0.13, 27.14], [5.57, 7.89, 41.28], [4.07, 5.79, 40.72], [6.32, 5.85, 40.5], [4.68, 3.54, 39.92], [5.18, 7.35, 39.0], [3.55, 5.04, 38.66], [5.79, 5.1, 38.06], [4.33, 3.03, 37.4], [5.02, 7.12, 36.79], [3.71, 5.26, 36.4], [6.11, 5.56, 35.55], [4.81, 3.71, 35.17], [5.51, 7.8, 34.57], [4.04, 5.73, 33.89], [6.24, 5.74, 33.28], [4.69, 3.55, 32.86], [5.16, 7.31, 32.06], [3.51, 5.0, 31.57], [5.76, 5.04, 30.97], [4.37, 2.91, 30.38], [4.83, 6.86, 29.87], [3.54, 4.97, 29.15], [5.87, 5.29, 28.4], [4.81, 3.3, 28.22], [-0.3, 5.82, 41.28], [7.0, 3.72, 40.72], [0.46, 3.78, 40.5], [7.61, 1.47, 39.92], [-0.68, 5.27, 39.0], [6.48, 2.97, 38.66], [-0.07, 3.03, 38.06], [7.26, 0.96, 37.4], [-0.84, 5.05, 36.79], [6.64, 3.19, 36.4], [0.25, 3.49, 35.55], [7.74, 1.63, 35.17], [-0.35, 5.73, 34.57], [6.97, 3.66, 33.89], [0.38, 3.67, 33.29], [7.64, 1.48, 32.86], [-0.77, 5.15, 32.04], [6.52, 2.96, 31.55], [-0.05, 2.99, 30.96], [7.23, 0.83, 30.29], [-0.9, 5.15, 29.75], [6.81, 3.07, 29.17], [0.46, 3.83, 28.54], [7.58, 1.25, 27.97], [5.57, 1.68, 41.28], [1.14, 7.86, 40.72], [3.39, 7.92, 40.5], [1.75, 5.61, 39.92], [5.18, 1.13, 39.0], [0.62, 7.11, 38.66], [2.86, 7.17, 38.06], [1.4, 5.1, 37.4], [5.02, 0.9, 36.79], [0.78, 7.33, 36.4], [3.18, 7.63, 35.55], [1.88, 5.78, 35.17], [5.51, 1.59, 34.57], [1.11, 7.8, 33.89], [3.4, 7.92, 33.35], [1.68, 5.51, 32.93], [5.23, 1.18, 32.11], [0.51, 7.0, 31.6], [2.78, 7.14, 31.29], [1.39, 5.17, 30.43], [4.9, 0.69, 29.98], [0.48, 7.18, 29.18], [2.94, 7.34, 28.87], [1.62, 5.62, 27.99], [2.64, 3.75, 41.28], [1.14, 1.64, 40.72], [3.39, 1.71, 40.5], [-1.18, 7.68, 39.92], [2.25, 3.2, 39.0], [0.62, 0.9, 38.66], [2.86, 0.96, 38.06], [-1.53, 7.18, 37.4], [2.09, 2.98, 36.79], [0.78, 1.12, 36.4], [3.18, 1.42, 35.55], [-1.05, 7.85, 35.17], [2.58, 3.66, 34.57], [1.11, 1.59, 33.89], [3.4, 1.69, 33.35], [-1.24, 7.58, 32.91], [2.22, 3.16, 32.09], [0.6, 0.86, 31.58], [2.85, 0.86, 31.27], [-1.72, 7.22, 30.29], [2.11, 3.01, 29.86], [0.67, 1.18, 29.21], [3.09, 1.27, 28.87], [-1.32, 7.83, 27.91]], "largest_force_eV_per_A": 0.048}, "notes_on_the_results": {"warnings": ["The Fermi level has reached r²SCAN's own conduction band, whose carriers hold it back, so the barriers are less sure. The edges are read just behind the relaxed atoms.", "A negative barrier's size isn't reliable, since the edges were corrected after the charge had settled, and the k-mesh misses the band's extremum. It means that there is little or no barrier, and that the other is about the gap."]}, "run_times": ["structure search with the learned potential PET-MAD and D3 (216 atoms): 935 s on 16 vCPUs (AMD EPYC).", "r²SCAN+rVV10 potentials and edges of a bulk crystal in our DFT code (40 atoms): 42 s on 16 vCPUs (Intel Xeon).", "HSE06 band edges of a bulk crystal in our DFT code (40 atoms): 15 s on 60 vCPUs (AMD EPYC).", "r²SCAN+rVV10 relaxation of a slab in our DFT code, 7 runs (96 to 216 atoms): 77 to 825 s each on 16 vCPUs (AMD EPYC, Intel Xeon).", "r²SCAN+rVV10 single point of a slab in our DFT code, 3 runs (216 atoms): 298 to 310 s each on 60 vCPUs (AMD EPYC).", "r²SCAN+rVV10 single point of a slab in our DFT code, 4 runs (96 to 120 atoms): 100 to 260 s each on 16 vCPUs (Intel Xeon)."]}